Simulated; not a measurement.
{"material": "Fd-3m ZnGa₂O₄(110) on P-4m2 AlInP₂(112) [zincblende (110)]", "family": "junctions of semiconductors and insulators", "design": {"substrate": "AlInP2", "film": "ZnGa2O4", "fit": 1}, "method": "One abrupt interface between two stoichiometric slabs in vacuum, at 0 K, with the film strained to the substrate. Indices are on the axes of each space group's standard setting. Each crystal was relaxed beforehand in r²SCAN+rVV10 in VASP. The learned potential PET-MAD ranked its faces and endings, and with D3 chose the arrangement, and but for magnetic metals and some other magnets set the film's thinning and inner displacements and each slab's far face, which DFT holds as they are. r²SCAN+rVV10 in our DFT code (PAW, 480 eV, dipole correction) relaxed up to 6 Å on each side of the interface, and the same atoms of each slab alone, for up to three pairs of endings. The values are those of the pair with the highest work of separation less the cost of its two cuts, which is the potential's less what the bare slabs gain in DFT. Band edges are those of the unstrained bulk crystals in HSE06, plus any spin–orbit shift from r²SCAN in VASP, lined up by the atoms' potentials in each slab's middle, and followed to the interface along any field there.", "check_against_measurements": {"summary": "The valence offsets were compared with published measurements on 103 pairs, whatever face was measured, and the conduction offsets on 40, many of them derived from measured gaps. They were 0.91 and 0.93 eV off (root mean square). Half of the valence offsets were within 0.38 eV, but 19 missed by over 1 eV, and the worst by 3.9 eV. Sorted afterwards, those with a face that is said to be made neutral by a partly filled plane, or with a warning of a field, did no better than predicting no change, and those with a gap of over 6 eV were about 1.2 eV off. The work and the dipole are unchecked. About a fifth of the library was added after this comparison: most of its magnets, ordered alloys and semimetals, every crystal of over 24 atoms, and those with Pr, Nd or a noble gas.", "properties": {"valence offset": {"bar": "missed, with a mean error in a change of 0.92 eV, against a bar of 0.35 and 1.76 for predicting no change", "least_change_taken_as_resolved": "0.95 eV"}, "conduction offset": {"bar": "missed, with a mean error in a change of 0.70 eV, against a bar of 0.35 and 1.42 for predicting no change", "least_change_taken_as_resolved": "0.95 eV"}}}, "known_limit": "Our DFT code often warns that a k-mesh, which is shifted off Γ, lacks the crystal's symmetry. For 107 bulk crystals with that warning, the HSE06 gaps were within 0.1 eV of VASP's. Its effect on the slabs is untested.", "warnings": ["AlInP₂ is a small ordered cell, which stands for a crystal whose mixed atoms are usually disordered. Its gap and band edges may differ from a random one's by a few tenths of an eV.", "Nothing tests how far the two crystals would react in time, or whether this interface could be grown. Other faces, endings or oxygen contents can give very different values."], "caution": "Some of these results are doubtful; see the notes after them.", "substrate": {"formula": "AlInP2", "space_group": "P-4m2", "lattice_lengths_A": [4.0, 4.0, 5.688], "face": "(112)", "cells_in_the_ending": 1, "outer_planes_before_relaxing": "AlInP₂, AlInP₂ at 2.1 Å", "on_the_relaxed_bare_face": "each element's outermost atom lies at a depth of 0.0 Å for P, 0.7 Å for In and 0.7 Å for Al", "hse06_gap_eV": 2.19, "r2scan_rvv10_gap_without_spin_orbit_coupling_eV": 1.84, "spin_orbit_coupling_included": true, "bare_ionisation_energy_eV": 5.84, "bare_electron_affinity_eV": 3.65}, "film": {"formula": "ZnGa2O4", "space_group": "Fd-3m", "lattice_lengths_A": [8.322, 8.322, 8.322], "face": "(110)", "cells_in_the_ending": 1, "outer_planes_before_relaxing": "GaO₂, Zn₂Ga₂O₄ at 1.6 Å, Ga₂O₄ at 3.1 Å (the cut goes through a plane of Ga₂O₄, and leaves it partly filled, with GaO₂)", "on_the_relaxed_bare_face": "each element's outermost atom lies at a depth of 0.0 Å for O, 0.5 Å for Ga and 1.5 Å for Zn", "note": "The lattice lengths are the unstrained crystal's, and the bare levels the strained film's.", "hse06_gap_eV": 4.42, "r2scan_rvv10_gap_without_spin_orbit_coupling_eV": 3.2, "spin_orbit_coupling_included": true, "bare_ionisation_energy_eV": 8.6, "bare_electron_affinity_eV": 4.18}, "fit": "1 cell of ZnGa₂O₄(110) on 1 of AlInP₂(112), with [1-10] along [1-10], in 45.4 Å² and 134 atoms; the film is strained by −3.6% and −3.9% in the plane and +3.3% along its normal", "values": {"valence_offset_eV": -2.63, "conduction_offset_eV": -0.4, "work_of_separation_J_per_m2": 1.67, "shortest_distance_across_A": 1.79, "interface_dipole_eV": 0.13, "alignment": "staggered (type II), with the lower conduction edge in ZnGa₂O₄ and the higher valence edge in AlInP₂"}, "standard_errors": {}, "definitions": {"valence_offset_eV": "The film's valence edge less the substrate's.", "conduction_offset_eV": "The film's conduction edge less the substrate's.", "work_of_separation_J_per_m2": "The energy to part the interface into two relaxed slabs, with the film still strained.", "shortest_distance_across_A": "The shortest distance between an atom of the substrate and one of the film.", "interface_dipole_eV": "How far joining raises the film's levels against the substrate's, from where a common vacuum level puts them."}, "search": ["the learned potential PET-MAD, with D3's dispersion, relaxed 32 placings, and has a work of separation of 1.66 J/m² for this one", "AlInP₂ ends, before relaxing and in one cell of its face, in AlInP₂, AlInP₂ at 2.1 Å", "ZnGa₂O₄ ends, before relaxing and in one cell of its face, in GaO₂, Zn₂Ga₂O₄ at 1.6 Å, Ga₂O₄ at 3.1 Å (the cut goes through a plane of Ga₂O₄, and leaves it partly filled, with GaO₂)", "AlInP₂'s indices are on its ordered cell's axes, and its (112) is the (110) face of its parent zincblende"], "other_endings": [], "bonding": "shortest distance across 1.79 Å (O–Al, the film's atom first); contacts within 1.17 times their covalent radii and 0.7 Å of both atoms' shortest: O–Al 2.2 per nm² at 1.79 Å, O–In 4.4 per nm² at 2.18–2.41 Å, Ga–P 4.4 per nm² at 2.38–2.43 Å", "structure": {"cell_A": [[5.656, 0.0, 0.0], [0.0, 8.022, 0.0], [0.0, 0.0, 53.76]], "symbols": "P In Al P P In Al P P In Al P P In Al P P In Al P P In Al P P In Al P P In Al P P In Al P O Ga O Zn Zn Ga Ga O O O O O O Ga Ga O O Zn Zn Ga Ga O O O O O O Ga Ga O O Zn Zn Ga Ga O O O O O O Ga Ga O O Zn Zn Ga Ga O O O O O O Ga Ga O O Zn Zn Ga Ga O O O O O O Ga Ga O O Zn Zn Ga Ga O O O O O O Ga Ga O O Zn Zn Ga Ga O O O O O Ga O", "substrate_atoms": 36, "positions_from_the_learned_potential_A": [[4.18, 5.84, 7.41], [5.26, 7.99, 8.09], [5.23, 3.91, 8.14], [3.98, 2.04, 7.57], [1.39, 3.85, 9.61], [2.83, 5.94, 9.59], [2.82, 1.95, 9.64], [1.42, 0.02, 9.81], [4.22, 1.86, 11.59], [5.63, 3.96, 11.73], [5.64, 7.96, 11.72], [4.2, 6.05, 11.76], [1.41, 7.88, 13.61], [2.83, 1.95, 13.7], [2.83, 5.96, 13.7], [1.41, 4.05, 13.79], [4.24, 5.88, 15.62], [5.66, 7.98, 15.71], [-0.0, 3.97, 15.71], [4.24, 2.05, 15.8], [1.41, 3.89, 17.62], [2.83, 5.98, 17.71], [2.83, 1.97, 17.71], [1.41, 0.06, 17.8], [4.21, 1.85, 19.67], [5.58, 3.97, 19.65], [0.05, 8.01, 19.78], [4.27, 6.12, 19.77], [1.34, 7.88, 21.8], [2.78, 1.94, 21.8], [2.85, 6.05, 21.67], [1.5, 4.1, 21.57], [4.21, 5.78, 23.58], [0.04, 7.98, 24.14], [0.07, 3.88, 23.41], [4.32, 2.08, 23.85], [2.68, 6.3, 46.35], [2.68, 4.63, 45.86], [2.68, 2.76, 45.89], [2.68, 7.5, 44.88], [5.51, 5.52, 44.27], [1.37, 2.45, 44.46], [3.99, 2.45, 44.46], [4.02, 4.43, 44.5], [4.17, 0.64, 44.49], [1.34, 4.43, 44.5], [1.19, 0.64, 44.49], [2.68, 2.68, 43.06], [5.51, 2.52, 43.25], [5.51, 0.54, 43.13], [2.68, 4.59, 42.94], [2.68, 6.49, 42.89], [5.51, 6.67, 42.83], [5.51, 3.47, 41.51], [2.68, 1.59, 41.45], [4.08, 6.62, 41.5], [1.28, 6.62, 41.5], [1.11, 0.52, 41.5], [1.38, 4.65, 41.48], [4.25, 0.52, 41.5], [3.98, 4.65, 41.48], [5.51, 6.67, 40.13], [2.68, 6.52, 40.13], [2.68, 4.59, 39.98], [5.51, 0.58, 39.98], [5.51, 2.51, 39.83], [2.68, 2.66, 39.83], [2.68, 7.52, 38.46], [5.51, 5.66, 38.46], [1.27, 2.58, 38.46], [4.09, 2.58, 38.46], [3.96, 4.52, 38.46], [4.22, 0.64, 38.46], [1.4, 4.52, 38.46], [1.14, 0.64, 38.46], [2.68, 2.65, 37.1], [5.51, 2.51, 37.1], [5.51, 0.58, 36.94], [2.68, 4.59, 36.94], [2.68, 6.52, 36.79], [5.51, 6.67, 36.79], [5.51, 3.51, 35.42], [2.68, 1.65, 35.42], [4.09, 6.59, 35.42], [1.26, 6.59, 35.42], [1.13, 0.51, 35.42], [1.4, 4.65, 35.42], [4.22, 0.51, 35.42], [3.96, 4.65, 35.42], [5.51, 6.67, 34.06], [2.68, 6.52, 34.06], [2.68, 4.59, 33.91], [5.51, 0.58, 33.9], [5.51, 2.51, 33.75], [2.68, 2.66, 33.75], [2.68, 7.52, 32.39], [5.51, 5.66, 32.38], [1.27, 2.58, 32.39], [4.09, 2.58, 32.39], [3.96, 4.52, 32.39], [4.22, 0.64, 32.39], [1.4, 4.52, 32.39], [1.14, 0.64, 32.39], [2.68, 2.65, 31.02], [5.51, 2.51, 31.02], [5.51, 0.58, 30.87], [2.68, 4.59, 30.87], [2.68, 6.52, 30.72], [5.51, 6.67, 30.71], [5.51, 3.47, 29.34], [2.65, 1.63, 29.37], [4.08, 6.62, 29.37], [1.25, 6.58, 29.35], [1.1, 0.53, 29.27], [1.4, 4.61, 29.41], [4.22, 0.54, 29.36], [3.99, 4.64, 29.35], [5.49, 6.67, 27.99], [2.67, 6.51, 28.03], [2.72, 4.54, 27.93], [5.43, 0.56, 27.77], [5.36, 2.51, 27.58], [2.64, 2.57, 27.59], [2.42, 7.61, 26.42], [5.45, 5.66, 26.33], [1.16, 2.71, 26.35], [3.98, 2.38, 26.23], [3.87, 4.47, 26.3], [4.1, 0.46, 26.38], [1.31, 4.54, 26.69], [1.01, 0.88, 26.07], [1.4, 3.47, 24.53], [2.46, 5.01, 25.0], [1.31, 6.52, 25.14]], "relaxed_positions_A": [[4.18, 5.84, 7.41], [5.26, 7.99, 8.09], [5.23, 3.91, 8.14], [3.98, 2.04, 7.57], [1.39, 3.85, 9.61], [2.83, 5.94, 9.59], [2.82, 1.95, 9.64], [1.42, 0.02, 9.81], [4.22, 1.86, 11.59], [5.63, 3.96, 11.73], [5.64, 7.96, 11.72], [4.2, 6.05, 11.76], [1.41, 7.88, 13.61], [2.83, 1.95, 13.7], [2.83, 5.96, 13.7], [1.41, 4.05, 13.79], [4.24, 5.88, 15.62], [5.66, 7.98, 15.71], [0.0, 3.97, 15.71], [4.24, 2.05, 15.8], [1.41, 3.89, 17.62], [2.83, 5.98, 17.71], [2.83, 1.97, 17.71], [1.41, 0.06, 17.8], [4.22, 1.85, 19.68], [5.58, 3.97, 19.65], [0.05, 8.02, 19.77], [4.27, 6.12, 19.77], [1.34, 7.89, 21.81], [2.79, 1.95, 21.8], [2.86, 6.05, 21.67], [1.5, 4.11, 21.59], [4.22, 5.76, 23.61], [0.04, 7.95, 24.12], [0.1, 3.85, 23.43], [4.31, 2.07, 23.89], [2.66, 6.3, 46.38], [2.66, 4.63, 45.9], [2.66, 2.76, 45.92], [2.66, 7.5, 44.91], [5.49, 5.52, 44.3], [1.35, 2.45, 44.49], [3.97, 2.45, 44.49], [4.01, 4.42, 44.53], [4.15, 0.64, 44.52], [1.32, 4.43, 44.53], [1.17, 0.64, 44.52], [2.66, 2.68, 43.1], [5.49, 2.52, 43.28], [5.49, 0.54, 43.16], [2.66, 4.59, 42.97], [2.66, 6.49, 42.92], [5.49, 6.67, 42.86], [5.49, 3.46, 41.55], [2.66, 1.59, 41.48], [4.06, 6.62, 41.53], [1.26, 6.62, 41.53], [1.09, 0.52, 41.54], [1.36, 4.65, 41.51], [4.23, 0.52, 41.54], [3.97, 4.65, 41.51], [5.49, 6.66, 40.17], [2.66, 6.52, 40.16], [2.66, 4.59, 40.01], [5.49, 0.57, 40.01], [5.49, 2.51, 39.86], [2.66, 2.65, 39.86], [2.66, 7.52, 38.49], [5.49, 5.66, 38.49], [1.25, 2.58, 38.49], [4.07, 2.58, 38.49], [3.94, 4.52, 38.49], [4.21, 0.64, 38.49], [1.38, 4.52, 38.49], [1.12, 0.64, 38.49], [2.66, 2.65, 37.13], [5.49, 2.51, 37.13], [5.49, 0.57, 36.98], [2.66, 4.58, 36.97], [2.66, 6.52, 36.82], [5.49, 6.66, 36.82], [5.49, 3.51, 35.46], [2.66, 1.65, 35.45], [4.08, 6.59, 35.46], [1.25, 6.59, 35.46], [1.12, 0.51, 35.46], [1.38, 4.65, 35.46], [4.21, 0.51, 35.46], [3.94, 4.65, 35.46], [5.49, 6.66, 34.09], [2.66, 6.52, 34.09], [2.66, 4.59, 33.94], [5.49, 0.57, 33.94], [5.49, 2.51, 33.79], [2.66, 2.65, 33.78], [2.66, 7.52, 32.42], [5.49, 5.66, 32.42], [1.25, 2.58, 32.42], [4.07, 2.58, 32.42], [3.94, 4.52, 32.42], [4.21, 0.64, 32.42], [1.38, 4.52, 32.42], [1.12, 0.64, 32.42], [2.66, 2.65, 31.05], [5.49, 2.51, 31.05], [5.49, 0.57, 30.9], [2.66, 4.58, 30.9], [2.66, 6.52, 30.75], [5.49, 6.66, 30.75], [5.49, 3.47, 29.36], [2.64, 1.63, 29.38], [4.06, 6.62, 29.39], [1.23, 6.58, 29.38], [1.08, 0.53, 29.32], [1.38, 4.61, 29.45], [4.2, 0.53, 29.4], [3.96, 4.63, 29.39], [5.48, 6.66, 28.02], [2.65, 6.51, 28.06], [2.69, 4.54, 27.95], [5.42, 0.55, 27.79], [5.34, 2.5, 27.62], [2.62, 2.58, 27.63], [2.41, 7.6, 26.42], [5.43, 5.67, 26.35], [1.13, 2.71, 26.38], [3.95, 2.38, 26.27], [3.85, 4.48, 26.34], [4.07, 0.47, 26.44], [1.27, 4.54, 26.73], [0.98, 0.87, 26.13], [1.41, 3.45, 24.57], [2.46, 5.0, 25.03], [1.3, 6.51, 25.16]], "largest_force_eV_per_A": 0.032}, "notes_on_the_results": {"warnings": ["ZnGa₂O₄'s bare levels, and so the dipole, are those of its partly filled plane, and may be far from a real surface's. So may the line-up, where the crystals hardly bond.", "The joined cell has rearranged, moving an atom of O in ZnGa₂O₄ by 1.5 Å, and another search could end elsewhere."]}, "run_times": ["structure search with the learned potential PET-MAD and D3 (134 atoms): 685 s on 16 vCPUs (AMD EPYC).", "r²SCAN+rVV10 potentials and edges of a bulk crystal in our DFT code, 2 runs (4 to 14 atoms): 4 to 5 s each on 16 vCPUs (AMD EPYC).", "HSE06 band edges of a bulk crystal in our DFT code, 2 runs (4 to 14 atoms): 7 to 18 s each on 16 vCPUs (AMD EPYC, Intel Xeon).", "r²SCAN+rVV10 relaxation of a slab in our DFT code, 3 runs (36 to 134 atoms): 17 to 967 s each on 16 vCPUs (AMD EPYC, Intel Xeon).", "r²SCAN+rVV10 single point of a slab in our DFT code, 3 runs (36 to 134 atoms): 19 to 410 s each on 16 vCPUs (AMD EPYC, Intel Xeon)."]}